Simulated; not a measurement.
{"series": "The wires of NiSi (MnP type) along [010]", "what_changes": "the diameter, and with it the cross-section's shape and any surplus element", "about": "These values are gathered from the members' own records, and the series may have further members that aren't given here. A pair of members is compared in the methods that have both. The methods disagree on it if two put it in opposite orders, each by more than any stated margin, and it's otherwise too close to tell if one is within that margin. Signs are counted likewise. A percentage is null where the mean size is within the margin. Agreement between methods doesn't show that they're right.", "quantities": [{"quantity": "the ballistic conductance per area along [010], in 1/(fΩ m²)", "methods_and_checks": ["Plane-wave DFT in VASP, for perfect, free-standing cuts through the crystal, relaxed in r²SCAN in their shortest repeat, and scaled to each other method's lattice. Sizes are nominal. The ballistic conductance counts the open channels at 300 K, and isn't a resistivity. It hasn't been checked against measurements."], "members": [{"member": "0.43 nm, of Ni2Si2", "note": "In r²SCAN, PBEsol and RPBE it has a gap, so only thermal carriers conduct, and their number is very unsure, as these functionals usually underestimate gaps. The work function is then counted from within that gap.", "r²SCAN": 0.0026, "PBEsol": 0.009, "RPBE": 0.027}, {"member": "0.60 nm, of Ni4Si4", "r²SCAN": 1.03, "PBEsol": 1.03, "RPBE": 1.02}, {"member": "0.80 nm, of Ni7Si7", "note": "An atom moved by 1.3 Å from the ideal cut, so this has partly rebuilt itself, and may no longer have the named faces or the crystal's packing. It has moments in r²SCAN, unlike the bulk in these runs. r²SCAN tends to overestimate a metal's moments, so they may be too large or spurious. The methods differ by over half on the largest moment, which is part of their spread. Its moments gain only 4 meV, on few k-points, and weren't checked on denser ones, which removed some such gains in other wires.", "r²SCAN": 0.58, "PBEsol": 0.67, "RPBE": 0.666}, {"member": "1.00 nm, of Ni11Si11", "note": "In r²SCAN two starts ended in different states of the spins. ", "r²SCAN": 0.588, "PBEsol": 0.598, "RPBE": 0.591}, {"member": "1.28 nm, of Ni18Si18", "r²SCAN": 0.472, "PBEsol": 0.487, "RPBE": 0.487}, {"member": "1.65 nm, of Ni30Si30", "note": "An atom moved by 1.3 Å from the ideal cut, so this has partly rebuilt itself, and may no longer have the named faces or the crystal's packing.", "r²SCAN": 0.538, "PBEsol": 0.557, "RPBE": 0.548}, {"member": "2.04 nm, of Ni46Si46", "r²SCAN": 0.428, "PBEsol": 0.445, "RPBE": 0.441}], "agreement": {"margin": 0.02, "all methods": {"on_each_member's_sign": {"agree": 6, "disagree": 0, "too_close_to_tell": 1}, "on_each_pair's_order": {"agree": 20, "disagree": 0, "too_close_to_tell": 1}}, "PBEsol against r²SCAN": {"on_each_member's_sign": {"agree": 6, "disagree": 0, "too_close_to_tell": 1}, "on_each_pair's_order": {"agree": 20, "disagree": 0, "too_close_to_tell": 1}, "mean_difference": 0.0225, "mean_absolute_difference_as_percent_of_the_mean_size": 4.3, "mean_absolute_difference_in_changes_between_members_as_percent_of_their_mean_size": 8.6}, "RPBE against r²SCAN": {"on_each_member's_sign": {"agree": 6, "disagree": 0, "too_close_to_tell": 1}, "on_each_pair's_order": {"agree": 20, "disagree": 0, "too_close_to_tell": 1}, "mean_difference": 0.0202, "mean_absolute_difference_as_percent_of_the_mean_size": 4.4, "mean_absolute_difference_in_changes_between_members_as_percent_of_their_mean_size": 9.6}}}, {"quantity": "the excess energy over the bulk and any surplus element, for the nominal surface, in J/m²", "methods_and_checks": ["Plane-wave DFT in VASP, for perfect, free-standing cuts through the crystal, relaxed in r²SCAN in their shortest repeat, and scaled to each other method's lattice. Sizes are nominal. The ballistic conductance counts the open channels at 300 K, and isn't a resistivity. It hasn't been checked against measurements."], "members": [{"member": "0.43 nm, of Ni2Si2", "note": "In r²SCAN, PBEsol and RPBE it has a gap, so only thermal carriers conduct, and their number is very unsure, as these functionals usually underestimate gaps. The work function is then counted from within that gap.", "r²SCAN": 2.27, "PBEsol": 2.4, "RPBE": 1.82}, {"member": "0.60 nm, of Ni4Si4", "r²SCAN": 2.18, "PBEsol": 2.29, "RPBE": 1.72}, {"member": "0.80 nm, of Ni7Si7", "note": "An atom moved by 1.3 Å from the ideal cut, so this has partly rebuilt itself, and may no longer have the named faces or the crystal's packing. It has moments in r²SCAN, unlike the bulk in these runs. r²SCAN tends to overestimate a metal's moments, so they may be too large or spurious. The methods differ by over half on the largest moment, which is part of their spread. Its moments gain only 4 meV, on few k-points, and weren't checked on denser ones, which removed some such gains in other wires.", "r²SCAN": 2.07, "PBEsol": 2.19, "RPBE": 1.65}, {"member": "1.00 nm, of Ni11Si11", "note": "In r²SCAN two starts ended in different states of the spins. ", "r²SCAN": 2.21, "PBEsol": 2.31, "RPBE": 1.77}, {"member": "1.28 nm, of Ni18Si18", "r²SCAN": 2.21, "PBEsol": 2.3, "RPBE": 1.78}, {"member": "1.65 nm, of Ni30Si30", "note": "An atom moved by 1.3 Å from the ideal cut, so this has partly rebuilt itself, and may no longer have the named faces or the crystal's packing.", "r²SCAN": 2.21, "PBEsol": 2.3, "RPBE": 1.78}, {"member": "2.04 nm, of Ni46Si46", "r²SCAN": 2.23, "PBEsol": 2.33, "RPBE": 1.8}], "agreement": {"margin": 0.03, "all methods": {"on_each_member's_sign": {"agree": 7, "disagree": 0}, "on_each_pair's_order": {"agree": 11, "disagree": 0, "too_close_to_tell": 10}}, "PBEsol against r²SCAN": {"on_each_member's_sign": {"agree": 7, "disagree": 0}, "on_each_pair's_order": {"agree": 12, "disagree": 0, "too_close_to_tell": 9}, "mean_difference": 0.106, "mean_absolute_difference_as_percent_of_the_mean_size": 4.8, "mean_absolute_difference_in_changes_between_members_as_percent_of_their_mean_size": 27.1}, "RPBE against r²SCAN": {"on_each_member's_sign": {"agree": 7, "disagree": 0}, "on_each_pair's_order": {"agree": 11, "disagree": 0, "too_close_to_tell": 10}, "mean_difference": -0.437, "mean_absolute_difference_as_percent_of_the_mean_size": 19.9, "mean_absolute_difference_in_changes_between_members_as_percent_of_their_mean_size": 24.3}}}]}